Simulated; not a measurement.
{"formula": "HfNiIr", "space_group": "P6_3/mmc", "property": "Bader charges", "method": {"name": "r²SCAN, with Bader's analysis of the density", "program": "our DFT code", "known_error": "In our tests on over 100 crystals, our DFT code's and VASP's mean charges of an element differed by 0.01 e in the median, and by about 0.3 e at most, in perchlorates, where our DFT code's match a calculation with all the electrons."}, "notes": ["A Bader charge is not an oxidation state: in a salt it's usually smaller, and in an alloy it also counts how the atoms share the space.", "Our own script averages the atoms' charges, and gives any maximum of the density on a bond between two like atoms of a non-metal or metalloid to those atoms.", "Electrons between the atoms, as in an electride, count as an atom's unless the density has a maximum there.", "The values leave out spin–orbit coupling."], "values": {"mean_charges_e": {"Hf": 1.77, "Ni": -0.53, "Ir": -1.24}, "mean_basin_volumes_Å3": {"Hf": 11.8, "Ni": 12.7, "Ir": 19.6}}, "structure": {"cell": {"a": 4.329, "c": 5.434}, "sites": [["Hf", "2c", "1/3", "2/3", 0.25], ["Ni", "2d", "1/3", "2/3", 0.75], ["Ir", "2a", 0, 0, 0]], "relaxed_in": "r²SCAN", "starting_structure": "a guess, made by putting other elements into another crystal's structure, and relaxing or resizing it with learned potentials"}, "ground_state": {"method": "r²SCAN", "program": "our DFT code", "energy_above_hull_meV_per_atom": 2, "magnetic_order": "none"}, "run_times": {"this_property": ["Our DFT code, r²SCAN single point with Bader charges (6 atoms, 1,296 k-points): 17 s on 4 vCPUs (AMD EPYC)."]}}